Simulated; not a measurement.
{"material": "amorphous Ge₃₁As₈Se₆₁", "family": "chalcogenide glasses", "design": {"Ge": 31, "As": 8, "Sb": 0, "Si": 0, "Ga": 0, "chalcogens": {"Se": 100}}, "nominal_atomic_percent": {"Ge": 31, "As": 8, "Se": 61.0}, "method": "One small cell of this glass, which a learned potential quenched from the melt. r²SCAN-D3 in the DFT code relaxed the atoms without spin, in a cell whose volume the potential had set, and HSE06 was run on the result. A gap lies between a cell's highest filled and lowest empty levels at Γ. The gap without tail states leaves about four orbitals per hundred atoms out of each band. The formation energy is from the elements' crystals, with no correction. The quench is many orders of magnitude faster than any real melt's, and the glass has no hydrogen or pores, so a deposited film may be denser or lighter. This composition may crystallise or unmix when it is really melted. In tests r²SCAN-D3 lowered the potential's resting cells by 20 to 75 meV/atom, so the potential's structures are approximate.", "check_against_measurements": "None of these values has been checked against measurements.", "atoms_in_the_cell": {"As": 6, "Ge": 24, "Se": 47}, "shows_crystalline_order": false, "formation_energy_ev_per_atom": -0.144, "r2scan_gap_ev": 0.682, "r2scan_gap_without_tail_states_ev": 1.489, "hse06_gap_ev": 1.063, "hse06_gap_without_tail_states_ev": 1.951, "relaxation": {"converged": true, "steps": 12, "energy_change_ev": -2.028, "largest_force_left_ev_per_angstrom": 0.05}, "structure_from_the_learned_potential": {"cubic_cell_side_angstrom": 13.308, "positions_angstrom": {"As": [[3.482, 11.132, 7.172], [11.427, 13.223, 5.679], [4.064, 10.323, 0.221], [11.806, 7.007, 11.619], [4.756, 13.085, 4.808], [5.524, 6.907, 8.06]], "Ge": [[2.361, 1.386, 6.86], [5.577, 12.012, 12.502], [4.532, 6.528, 4.406], [12.595, 9.968, 0.089], [1.483, 4.422, 5.35], [13.069, 3.889, 12.01], [11.477, 2.462, 1.757], [10.219, 8.647, 1.555], [8.39, 3.471, 3.428], [3.516, 4.096, 3.747], [5.519, 9.096, 10.383], [4.554, 1.073, 12.548], [7.022, 3.632, 9.898], [4.462, 2.345, 8.923], [4.251, 9.713, 5.329], [10.13, 12.327, 8.544], [5.204, 2.564, 2.314], [8.936, 10.492, 12.288], [12.044, 10.339, 7.132], [1.781, 2.282, 1.213], [1.212, 7.471, 5.983], [11.486, 0.589, 11.856], [7.681, 6.537, 3.117], [9.965, 4.565, 9.851]], "Se": [[2.382, 4.543, 1.661], [5.57, 12.31, 6.953], [7.446, 11.703, 0.563], [11.747, 2.929, 10.227], [7.079, 1.481, 3.385], [8.46, 4.071, 8.072], [10.016, 9.966, 8.342], [0.653, 5.949, 11.246], [5.581, 7.317, 2.382], [12.027, 4.535, 0.738], [2.587, 8.357, 4.175], [9.965, 1.344, 0.353], [8.424, 4.929, 1.538], [3.771, 8.298, 8.978], [0.065, 1.205, 2.437], [0.914, 11.676, 0.299], [6.051, 8.227, 5.954], [7.487, 5.052, 4.988], [8.411, 4.404, 11.634], [4.781, 4.481, 9.954], [0.374, 2.561, 6.381], [10.603, 11.014, 0.987], [12.44, 9.311, 11.137], [6.039, 2.794, 0.06], [10.605, 2.855, 3.974], [12.542, 8.052, 1.491], [10.843, 6.711, 9.416], [13.05, 6.031, 4.828], [8.816, 8.027, 13.102], [5.951, 11.413, 10.208], [5.087, 11.051, 3.56], [7.282, 7.823, 9.439], [2.38, 10.869, 11.922], [0.622, 9.017, 7.71], [12.494, 12.666, 7.961], [9.209, 8.304, 3.67], [11.588, 10.917, 4.888], [3.611, 0.713, 1.678], [2.564, 0.956, 9.197], [9.191, 0.032, 6.613], [1.413, 2.175, 12.178], [2.293, 12.635, 5.524], [9.418, 13.251, 10.596], [5.102, 8.38, 12.598], [4.395, 2.613, 6.538], [2.463, 5.782, 7.109], [6.433, 1.322, 9.782]]}}, "structure_relaxed_by_dft": {"cubic_cell_side_angstrom": 13.308, "positions_angstrom": {"As": [[3.429, 10.836, 7.319], [11.691, 0.142, 5.591], [3.953, 9.97, 0.06], [11.77, 7.122, 11.766], [4.605, 13.204, 5.038], [5.543, 7.168, 7.34]], "Ge": [[2.171, 1.518, 6.945], [5.497, 11.8, 12.682], [4.407, 6.209, 4.689], [12.505, 9.965, 0.312], [1.405, 4.472, 5.435], [13.193, 4.107, 12.177], [11.505, 2.366, 1.689], [10.158, 8.457, 1.712], [8.293, 3.31, 3.462], [3.405, 3.968, 3.823], [5.733, 8.936, 10.278], [4.388, 0.811, 12.4], [7.279, 3.52, 9.721], [4.546, 2.37, 8.816], [4.284, 9.72, 5.267], [10.143, 12.585, 8.435], [5.516, 2.799, 1.758], [8.854, 10.476, 12.584], [11.988, 10.449, 6.971], [1.856, 2.449, 1.262], [1.063, 7.378, 6.125], [11.643, 0.707, 11.613], [7.525, 6.385, 3.181], [10.145, 4.614, 9.963]], "Se": [[2.225, 4.678, 1.807], [5.36, 12.281, 7.176], [7.349, 11.629, 0.818], [12.006, 3.094, 10.309], [7.123, 1.346, 3.166], [8.92, 4.055, 8.046], [9.963, 10.217, 8.19], [0.748, 6.2, 11.572], [5.414, 7.218, 2.63], [11.823, 4.525, 0.765], [2.616, 8.172, 4.369], [10.165, 1.061, 0.275], [8.233, 4.777, 1.58], [3.887, 8.712, 8.548], [0.158, 1.304, 2.494], [0.85, 11.663, 0.325], [6.405, 8.853, 5.936], [7.327, 4.887, 5.038], [8.519, 4.175, 11.613], [5.104, 4.498, 9.737], [0.169, 2.708, 6.603], [10.498, 10.859, 1.332], [12.186, 9.437, 11.332], [6.369, 2.096, 12.884], [10.61, 2.816, 3.883], [12.548, 7.997, 1.629], [10.978, 6.76, 9.516], [12.88, 6.073, 4.901], [8.795, 7.898, 13.246], [6.24, 11.214, 10.432], [4.762, 11.269, 3.581], [7.276, 7.509, 9.309], [2.211, 10.825, 11.913], [0.332, 8.969, 7.75], [12.569, 12.696, 7.875], [9.301, 7.884, 3.824], [11.801, 11.073, 4.735], [3.653, 0.906, 1.607], [2.603, 1.061, 9.264], [9.474, 0.445, 6.472], [1.454, 2.343, 12.231], [2.177, 12.99, 5.412], [9.467, 0.137, 10.47], [4.745, 8.053, 12.221], [4.165, 2.764, 6.487], [2.188, 5.796, 7.401], [6.606, 1.279, 9.26]]}}, "run_times": ["a learned potential's quench at 0.5 K/ps in LAMMPS, 4 melts to a run, 4 runs (400 atoms): 6,482 to 6,546 s each on 4 vCPUs (AMD EPYC).", "a learned potential's quench of 6 small cells in LAMMPS (80 atoms): 233 s on 4 vCPUs (AMD EPYC).", "r²SCAN-D3 relaxation, 6 runs (77 to 83 atoms): 171 to 330 s each on 16 vCPUs (AMD EPYC).", "r²SCAN-D3 single point, 6 runs (77 to 83 atoms): 14 to 18 s each on 16 vCPUs (AMD EPYC, Intel Xeon).", "HSE06 single point, 6 runs (77 to 83 atoms): 31 to 49 s each on 16 vCPUs (AMD EPYC, Intel Xeon)."]}